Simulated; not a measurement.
{"property": "nucleation of a metal on a surface: a small cluster, flat against heaped", "metal": "Ru", "atoms": 3, "substrate": "monolayer MoSe₂", "series": ["Ru clusters on monolayer MoSe₂, by the number of atoms", "Clusters of 3 atoms on monolayer MoSe₂, by the metal", "Clusters of 3 Ru atoms, by the substrate"], "slab": "It's one free-standing layer. Its cell has 48 atoms.", "method": "Plane-wave PAW DFT, with a dipole correction, a 2×2 k-mesh and 0.03 eV of Gaussian smearing, from which the energies are extrapolated to none. r²SCAN+rVV10 (cutoff 450 eV) chose the structures. PBEsol (420 eV) and rev-vdW-DF2 (420 eV) relaxed those again wherever they give a value, with no wider search. Each of these has its own lattice constant. In the DFT code each final energy had a search for lower electronic states with collinear spins, which doesn't try every magnetic order. There is no spin–orbit, zero-point or thermal term, and no vibrations were calculated. The free atom is in each method's lowest state, which needn't be the real atom's.", "search": "The learned potentials PET-MAD-S v1.6.0 and PET-OMat-S v1.0.0 (with D3) and a third one relaxed 370 random, grown and altered starts, and any that split or came within 4.3 Å of its periodic image was dropped. r²SCAN+rVV10 at 450 eV on a 1×1 k-mesh shifted off Γ began to relax 18 of their low structures, and went on with 5, of which 2 had the full settings. A potential also chose some of the relaxations' steps, but every structure here ends on DFT's own forces (at most 0.06 eV/Å, or 0.08 in the other relaxed methods).", "definitions": "A cluster is heaped if an atom sits on top of others, or stands over 1.2 Å above one and clearly further from the slab, so an upright one counts. Any other is called flat, and can be tilted, puckered or even three-dimensional. Either may be a saddle. One under which a bond of the slab has parted counts apart, as reacted. Reactions, alloying and defects weren't searched for. But for their difference, the energies are of the lower of flat and heaped, and a positive binding is a gain.", "known_errors": "This method missed our own marks against measurements. In r²SCAN+rVV10, dimers' binding on metals had a median error of 47% (0.09 eV; always guessing the measured median gives 34%), too strong in 6 of 14, with the right sign in 10 of 11 changes over 0.1 eV. Lone atoms' binding, nearly all on metals, had a median error of 26% (0.53 eV; always guessing the measured median gives 15%), too strong in 21 of 26, with the right sign in 48 of 62 changes over 0.1 eV. Whether the flat cluster of six is the lower gave the observed wetting in 50 of 59 pairs, and wrongly said 'wets' in 9 and 'does not wet' in 0, while guessing that metals alone are wetted gets 50. No nitride, silica or passivated face was among these. A search of twice the effort from another seed, on 25 random pairs of this sort, ended over 0.1 eV lower for 8 of 129 structures and as much higher for 1 (by at most 1.2 eV, or 11% of that one's binding against free atoms). It found 6 forms that the first hadn't, and missed 3. With a denser mesh (and a metal one layer thicker) or a wider sheet, the binding per atom of 12 clusters of four against free atoms moved by at most 0.09 eV (2%). Heaped less flat moved by at most 0.11 eV (10% of its mean size), but for one case whose new search missed the lowest heap, by 2.0 eV.", "doubts": ["Some of these results are doubtful; see the notes after them."], "energies_eV": {"heaped less flat, for the whole cluster (positive if flat is lower)": {"r²SCAN+rVV10": -0.24, "PBEsol": 0.38, "rev-vdW-DF2": 0.06}, "binding per atom, against lone adatoms": {"r²SCAN+rVV10": 0.77, "PBEsol": 1.0, "rev-vdW-DF2": 0.93}, "binding of the last atom, against a lone adatom": {"r²SCAN+rVV10": 1.79, "PBEsol": 2.57, "rev-vdW-DF2": 2.18}, "energy per atom over the bulk metal": {"r²SCAN+rVV10": 3.44, "PBEsol": 3.42, "rev-vdW-DF2": 3.43}, "binding per atom, against free atoms": {"r²SCAN+rVV10": 3.23, "PBEsol": 4.34, "rev-vdW-DF2": 3.73}}, "agreement_on_the_sign": {"heaped less flat, for the whole cluster (positive if flat is lower)": "the methods disagree", "binding per atom, against lone adatoms": "all 3 methods agree"}, "structures_in_r²SCAN+rVV10": {"surface_cell_ang": [[13.22, 0.0], [6.61, 11.44]], "flat": {"shape": "planar", "raised_atoms": 0, "distances_between_neighbours_ang": [2.74, 2.74, 2.74], "each_atom's_nearest_in_the_slab_ang": ["Se 2.26, Se 2.26, Se 2.51", "Se 2.26, Se 2.26, Se 2.51", "Se 2.26, Se 2.26, Se 2.51"], "heights_over_the_clean_slab's_highest_atom_but_H_ang": [1.2, 1.2, 1.2], "largest_move_of_a_slab_atom_but_H_ang": 0.54, "bader_charge_e": 0.23, "atoms'_Hirshfeld_moments_muB": [0.0, 0.0, 0.0], "moment_of_the_cell_muB": 0.0, "highest_filled_and_lowest_empty_level_on_the_mesh_from_the_vacuum_eV": [-4.91, -4.22], "binding_within_the_cluster_lifted_off_and_frozen_eV": 5.02, "binding_of_that_frozen_cluster_to_the_slab_eV": 4.43, "distance_to_its_periodic_image_ang": 10.5, "atoms_from_its_middle_ang": ["Ru 1.37 0.79 0.00", "Ru -1.37 0.79 0.00", "Ru 0.00 -1.58 0.00"], "nearest_slab_atoms_ang": ["Se 0.00 2.35 -0.89", "Se 2.03 -1.17 -0.91", "Se -2.02 -1.17 -0.91", "Se 0.00 -3.80 -1.19", "Se -3.29 1.90 -1.19", "Se 3.29 1.90 -1.19", "Mo 0.00 -1.84 -2.80", "Mo -1.59 0.92 -2.79", "Mo 1.59 0.92 -2.79"]}, "heaped": {"shape": "planar", "raised_atoms": 1, "distances_between_neighbours_ang": [2.38, 2.38, 2.7], "each_atom's_nearest_in_the_slab_ang": ["Se 2.28, Se 2.41, Se 2.51", "Se 2.28, Se 2.41, Se 2.51", "Se 3.39"], "heights_over_the_clean_slab's_highest_atom_but_H_ang": [1.34, 1.34, 3.22], "largest_move_of_a_slab_atom_but_H_ang": 0.22, "bader_charge_e": 0.33, "atoms'_Hirshfeld_moments_muB": [0.4, 0.4, 2.6], "moment_of_the_cell_muB": 4.0, "highest_filled_and_lowest_empty_level_on_the_mesh_from_the_vacuum_eV": [-4.39, -3.89], "binding_within_the_cluster_lifted_off_and_frozen_eV": 6.23, "binding_of_that_frozen_cluster_to_the_slab_eV": 3.46, "distance_to_its_periodic_image_ang": 10.5, "atoms_from_its_middle_ang": ["Ru 0.83 -1.08 -0.63", "Ru -0.52 1.26 -0.63", "Ru -0.32 -0.18 1.25"], "nearest_slab_atoms_ang": ["Se -0.80 -0.46 -2.09", "Se 2.74 -0.34 -1.90", "Se 1.08 2.54 -1.90", "Se 1.00 -3.25 -1.88", "Se -2.31 2.49 -1.88", "Mo 1.03 -1.34 -3.62", "Mo -0.65 1.57 -3.62"]}}, "lone_adatom": {"binding_against_the_free_atom_eV": {"r²SCAN+rVV10": 2.46, "PBEsol": 3.34, "rev-vdW-DF2": 2.8}, "in_r²SCAN+rVV10": {"each_atom's_nearest_in_the_slab_ang": ["Se 2.35, Se 2.35, Se 2.35"], "heights_over_the_clean_slab's_highest_atom_but_H_ang": [1.21], "largest_move_of_a_slab_atom_but_H_ang": 0.2, "bader_charge_e": 0.23, "atoms'_Hirshfeld_moments_muB": [1.4], "moment_of_the_cell_muB": 2.0, "highest_filled_and_lowest_empty_level_on_the_mesh_from_the_vacuum_eV": [-4.85, -4.07]}}, "free_atom's_unpaired_electrons": {"r²SCAN+rVV10": 4.0, "PBEsol": 4.0, "rev-vdW-DF2": 4.0, "HSE06+D3(BJ)": 4.0}, "bulk_metal_cohesive_energy_eV": {"r²SCAN+rVV10": 6.67, "PBEsol": 7.77, "rev-vdW-DF2": 7.16}, "clean_slab_in_r²SCAN+rVV10": {"band_edges_from_the_vacuum_on_a_3x3_mesh_through_Gamma_eV": [-5.58, -4.01]}, "other_runs": "Those of the lone adatom, the clean slab and the other references are in this pair's record of two atoms, and each smaller cluster's in its own.", "notes_on_the_results": {"doubts": ["With 2 Ru a reacted structure lies lower in r²SCAN+rVV10, so the intact ones that the energies use are only metastable."]}, "run_times": ["relaxations with a learned potential, and not DFT, 4 runs (51 atoms): 1 to 13 s each on one shared H100.", "search for a cluster's structures on the learned potential PET-MAD-S v1.6.0 (51 atoms): 259 s on 8 vCPUs (AMD EPYC).", "search for a cluster's structures on the learned potential PET-OMat-S v1.0.0 (51 atoms): 259 s on 8 vCPUs (AMD EPYC).", "r²SCAN+rVV10 points of a first look at a cluster, in the DFT code, 11 runs (51 atoms): 219 to 649 s each on 8 vCPUs (AMD EPYC, AMD EPYC 9755, Intel Xeon).", "r²SCAN+rVV10 points of a first look at a cluster (first steps chosen on PET-MAD-S v1.6.0, corrected to them), in the DFT code, 4 runs (51 atoms): 298 to 522 s each on 8 vCPUs (AMD EPYC 9755).", "r²SCAN+rVV10 points of a first look at a cluster (first steps chosen on PET-OMat-S v1.0.0, corrected to them), in the DFT code, 3 runs (51 atoms): 205 to 449 s each on 8 vCPUs (AMD EPYC, AMD EPYC 9755).", "r²SCAN+rVV10 points that relax a cluster (first steps chosen on PET-MAD-S v1.6.0, corrected to them), in the DFT code, 2 runs (51 atoms): 64 to 139 s each on 8 vCPUs (AMD EPYC).", "r²SCAN+rVV10 points that relax a cluster (first steps chosen on PET-OMat-S v1.0.0, corrected to them), in the DFT code, 2 runs (51 atoms): 58 to 229 s each on 8 vCPUs (AMD EPYC, Intel Xeon).", "r²SCAN+rVV10 points that relax a cluster, in the DFT code (51 atoms): 113 s on 8 vCPUs (AMD EPYC 9755).", "r²SCAN+rVV10 points that relax a cluster, with the search for lower states (first steps chosen on PET-MAD-S v1.6.0, corrected to them), in the DFT code (51 atoms): 775 s on 16 vCPUs (Intel Xeon 6975P-C).", "r²SCAN+rVV10 points that relax a cluster, with the search for lower states, in the DFT code (51 atoms): 873 s on 16 vCPUs (Intel Xeon Platinum 8488C).", "PBEsol points that relax a cluster, with the search for lower states (first steps chosen on PET-MAD-S v1.6.0, corrected to them), in the DFT code (51 atoms): 291 s on 16 vCPUs (Intel Xeon).", "rev-vdW-DF2 points that relax a cluster, with the search for lower states (first steps chosen on PET-MAD-S v1.6.0, corrected to them), in the DFT code (51 atoms): 800 s on 16 vCPUs (Intel Xeon).", "r²SCAN+rVV10 single points of a cluster lifted off its slab, with the search for lower states, in the DFT code, 2 runs (3 atoms): 162 to 211 s each on 8 vCPUs (AMD EPYC 9755).", "PBEsol points that relax a cluster, with the search for lower states, in the DFT code (51 atoms): 198 s on 16 vCPUs (Intel Xeon).", "rev-vdW-DF2 points that relax a cluster, with the search for lower states, in the DFT code (51 atoms): 260 s on 16 vCPUs (Intel Xeon 6975P-C)."]}